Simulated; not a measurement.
{"reaction": "Co(acac)3 + BH3 → CoH(acac)2 + BH2OC(CH3)(CHC(CH3)(O))", "what": "Exchange of ligands in the gas: acac on Co changes places with H on the B of BH3.", "abbreviations": {"acac": "acetylacetonate, C5H7O2"}, "about": "One reaction of two uncharged molecules in the gas. The first is a precursor for atomic layer or chemical vapour deposition, a fragment of one or the product of its earlier exchanges, and the other a co-reactant, etchant, by-product or radical that it may meet. Such reactions run where doses overlap, and are only analogues of those on a surface. The reaction was listed by rule, so the same pair may react faster in another way, and its molecules may never have been made. Each is taken as a monomer, though some, such as BH3 and many of Al's, dimerise. Formulas show which atoms are joined, and no multiple bonds.", "method": {"program": "PySCF 2.15.1, in Gaussian basis sets with density fitting. Elements beyond Kr have scalar-relativistic core potentials, and lighter ones no relativity.", "search": "The learned potential OrbMol-v2 searched each molecule's shapes, conformers and spins. It sought the path from random guesses with the bonds half made, and by drawing the free molecules together, and followed each saddle down on both sides. Isomers of one complex are taken to interconvert freely.", "structures": "The lowest few forms of each molecule and the lowest path's saddles were relaxed in ωB97X-D3(BJ), in def2-TZVP with def2-SVP on C and H. So were that path's intermediates, and the reactants' complex and the deepest one where the potential binds them by over 34 kJ/mol, in one whole spin. That functional also gave the harmonic vibrations (by finite differences), the dipoles, the Mayer bond orders and the Hirshfeld charges, whose free atoms are spherical, spin-restricted Hartree–Fock ones.", "energies": "Single points on those structures in def2-TZVPD, with no counterpoise correction. ωB97M-V is the main method, and each molecule has the spin that is lowest in it. Open shells are unrestricted, and so is a singlet saddle, pair's complex or molecule with a partly filled d shell, where ωB97X-D3(BJ) finds that lower. Those states were tested for stability only in that functional, from which the others start. The d⁰ molecules of Cr, Ru and Os were tested too, unless a doubt says otherwise, but are taken as open shells only where all four functionals prefer that by 8 kJ/mol or more, since exact exchange favours it. Other singlet molecules are restricted and untested. r²SCAN has no exact exchange, and usually puts barriers too low. Spin–orbit coupling is left out, but for the levels of free O, OH and halogen atoms, which are from separate first-order PBE0 runs in our DFT code.", "thermal_terms": "Ideal gases at 1 bar, of rigid rotors with unscaled harmonic vibrations, each in one conformer. The entropy of modes under about 100 cm⁻¹ is damped by Grimme's formula. All the methods share these terms.", "rates": "Transition-state theory from the free reactants over each saddle, with Eckart's tunnelling. That is in series with their meeting, as hard spheres 5 Å across, and with the products' parting, by detailed balance with such a meeting (or for a single product, with its falling apart at kT/h). They're forward rates, in the limit of high pressure, with any complex in a steady state. An error of 10 kJ/mol changes one eightfold at 300 °C. The shared entropies' error can be tenfold too, and isn't in the spread."}, "known_errors": ["Against measurements on small molecules, ωB97M-V missed three of our five marks. Its reaction enthalpies are off by 7 kJ/mol on average (8%) in 27 cases with no transition metal, which passed, and by 20 (24%) in 14 with one, which missed. Its 16 rates of abstraction are off threefold on average, which passed. Its 12 other rates are off twentyfold, and their changes between like cases by 106%, which missed. The worst are its only two of transition metals: Ti(NMe2)4 with NH3 is ten million times too slow, for no known reason, and Fe(CO)4 with H2, which changes spin, 20,000 times too fast. Its 20 activation energies are off by 7 kJ/mol (42%), which missed. In that order CCSD(T), which lacks that Ti case, is off by 6%, 16%, elevenfold, eightfold and 21%. Four more cases have no calculated rate. Nearly all the rates are of silanes and germanes, and none is of Mo, W, Ru, Rh or Ir, nor of an exchange between centres, a silylation, an addition to an oxo or a transfer of O.", "In 47 random cases with a rate, most of them small, a separate search from other random starts gave one over ten times higher in 1 (2%), by 300,000 times, and over ten times lower in 2.", "DFT refines only the potential's lowest saddle for a stage, unless that fails. "], "molecules": {"Co(acac)3": {"spin": "singlet", "reacting_bonds": ["Co–O 1.88 Å, order 0.67; summed over that group's 2 donor atoms, 1.35"], "charges_e": ["Co +0.32"], "dipole_D": 0.02, "symmetry_number": 6}, "BH3": {"spin": "singlet", "reacting_bonds": ["B–H 1.20 Å, order 0.98"], "charges_e": ["B +0.18"], "dipole_D": 0.0, "symmetry_number": 6}, "CoH(acac)2": {"spin": "singlet", "reacting_bonds": ["Co–H 1.41 Å, order 0.97"], "charges_e": ["Co +0.25"], "dipole_D": 0.16, "symmetry_number": 2}, "BH2OC(CH3)(CHC(CH3)(O))": {"spin": "singlet", "reacting_bonds": ["B–O 1.53 Å, order 0.79; summed over that group's 2 donor atoms, 1.58"], "charges_e": ["B +0.06"], "dipole_D": 5.1, "symmetry_number": 1}}, "reaction_enthalpy_at_298_K_kJ_mol": {"ωB97M-V": -76.4, "PW6B95-D3(BJ)": -87.3, "PBE0-D3(BJ)": -87.9, "r²SCAN-D4": -57.1, "range": "30.8 kJ/mol, 40% of their mean size", "signs": "agree"}, "of_which_zero_point_kJ_mol": 11.4, "reaction_entropy_at_298_K_J_mol_K": 43.9, "ωB97M-V_reaction_free_energy_at_1_bar_kJ_mol": {"100 °C": -93.7, "200 °C": -99.3, "300 °C": -104.8, "400 °C": -110.5}, "paths": [{"whole_spin": "singlet", "tries": 264, "path": "The lowest found. A lower one may exist.", "stages": [{"saddle_between": "the reactants' complex and an intermediate with both the old and the new bonds, by descents on the potential, whose saddle is like this one", "imaginary_mode_cm-1": "261i", "enthalpy_over_the_free_reactants_at_298_K_kJ_mol": {"ωB97M-V": 14.7, "PW6B95-D3(BJ)": 1.3, "PBE0-D3(BJ)": 4.2, "r²SCAN-D4": 9.5, "range": "13.4 kJ/mol, of values near zero", "signs": "too near zero to tell"}, "of_which_zero_point_kJ_mol": 12.4, "entropy_at_298_K_J_mol_K": -149.3, "parting": ["Co–O 1.95 Å, order 0.54; summed over that group's 2 donor atoms, 0.62", "B–H 1.23 Å, order 0.80"], "forming": ["Co–H 2.16 Å, order 0.19", "B–O 1.54 Å, order 0.66"], "other_bonds_between_the_two": ["Co–B 2.89 Å, order 0.12"], "charge_on_the_first_reactants_atoms_e": 0.35, "structure_Å": "Co 0.00 0.00 0.00; C -1.64 -3.32 -2.82; H -1.88 -2.49 -3.50; H -2.60 -3.67 -2.39; H -1.16 -4.13 -3.38; C -0.76 -2.81 -1.72; O -1.26 -2.04 -0.83; C 0.60 -3.14 -1.63; H 1.01 -3.90 -2.30; C 1.45 -2.52 -0.70; C 2.87 -3.04 -0.56; H 3.57 -2.25 -0.88; H 3.05 -3.95 -1.15; H 3.07 -3.24 0.51; O 1.18 -1.55 0.07; C -1.91 3.66 -0.31; H -2.03 4.37 -1.13; H -2.91 3.36 0.06; H -1.38 4.13 0.53; C -1.18 2.41 -0.74; O -0.87 1.63 0.22; C -0.91 2.19 -2.09; H -1.25 2.92 -2.82; C -0.25 1.04 -2.57; C -0.07 0.84 -4.05; H -0.31 1.74 -4.63; H 0.96 0.51 -4.25; H -0.74 0.02 -4.36; O 0.22 0.11 -1.85; C -0.10 -0.41 4.11; H -0.22 -1.50 4.14; H -1.09 0.03 4.28; H 0.59 -0.09 4.90; C 0.38 -0.01 2.74; O -0.38 -0.35 1.79; C 1.59 0.70 2.59; H 2.16 0.94 3.49; C 2.10 1.12 1.36; C 3.40 1.88 1.30; H 3.82 2.07 2.29; H 3.24 2.84 0.78; H 4.12 1.30 0.70; O 1.56 0.93 0.22; B -2.50 -1.13 -0.93; H -3.46 -1.68 -0.43; H -2.67 -0.78 -2.08; H -2.14 -0.19 -0.22"}, {"saddle_between": "an intermediate with both the old and the new bonds and the products' complex, by descents on the potential, whose saddle is like this one", "imaginary_mode_cm-1": "331i", "enthalpy_over_the_free_reactants_at_298_K_kJ_mol": {"ωB97M-V": -12.5, "PW6B95-D3(BJ)": -16.8, "PBE0-D3(BJ)": -15.6, "r²SCAN-D4": -2.2, "range": "14.6 kJ/mol, 124% of their mean size", "signs": "agree"}, "of_which_zero_point_kJ_mol": 13.8, "entropy_at_298_K_J_mol_K": -147.7, "parting": ["Co–O 2.00 Å, order 0.35", "B–H 1.69 Å, order 0.22"], "forming": ["Co–H 1.47 Å, order 0.74", "B–O 1.48 Å, order 0.77; summed over that group's 2 donor atoms, 1.00"], "other_bonds_between_the_two": ["Co–B 2.44 Å, order 0.22"], "charge_on_the_first_reactants_atoms_e": 0.07, "structure_Å": "Co 0.00 0.00 0.00; C 3.73 0.29 2.02; H 4.09 -0.70 1.70; H 4.23 1.04 1.39; H 3.99 0.46 3.07; C 2.24 0.36 1.76; O 1.89 0.17 0.56; C 1.37 0.64 2.83; H 1.80 0.79 3.82; C -0.02 0.79 2.69; C -0.85 1.18 3.90; H -0.24 1.34 4.79; H -1.41 2.09 3.66; H -1.58 0.38 4.09; O -0.70 0.64 1.63; C -1.93 4.91 -3.51; H -1.37 5.81 -3.24; H -3.01 5.11 -3.44; H -1.66 4.64 -4.54; C -1.57 3.77 -2.57; O -2.42 3.25 -1.86; C -0.16 3.38 -2.54; H 0.54 3.91 -3.19; C 0.37 2.50 -1.65; C 1.85 2.33 -1.49; H 2.13 1.28 -1.65; H 2.13 2.58 -0.45; H 2.39 2.99 -2.18; O -0.38 1.81 -0.77; C 0.18 -4.02 0.95; H 0.81 -3.91 1.85; H 0.50 -4.92 0.39; H -0.86 -4.15 1.28; C 0.28 -2.77 0.12; O -0.03 -1.71 0.74; C 0.69 -2.84 -1.22; H 0.92 -3.82 -1.63; C 0.83 -1.72 -2.05; C 1.29 -1.89 -3.48; H 2.21 -1.30 -3.63; H 0.52 -1.48 -4.15; H 1.48 -2.94 -3.73; O 0.60 -0.52 -1.70; B -1.75 1.32 -1.08; H -1.38 -0.21 -0.46; H -2.56 1.43 -0.22; H -1.92 0.88 -2.17"}], "lowest_complexes_found": [{"what": "the products' complex", "enthalpy_over_the_free_reactants_at_298_K_kJ_mol": {"ωB97M-V": -120.2, "PW6B95-D3(BJ)": -127.3, "PBE0-D3(BJ)": -129.6, "r²SCAN-D4": -98.3, "range": "31.3 kJ/mol, 26% of their mean size", "signs": "agree"}, "entropy_at_298_K_J_mol_K": -139.7, "parting": ["Co–O 4.29 Å, order 0.00", "B–H 4.12 Å, order 0.00"], "forming": ["Co–H 1.40 Å, order 0.95", "B–O 1.53 Å, order 0.79; summed over that group's 2 donor atoms, 1.57"], "charge_on_the_first_reactants_atoms_e": 0.17}, {"what": "the reactants' complex", "enthalpy_over_the_free_reactants_at_298_K_kJ_mol": {"ωB97M-V": -65.9, "PW6B95-D3(BJ)": -70.7, "PBE0-D3(BJ)": -66.8, "r²SCAN-D4": -64.7, "range": "6.0 kJ/mol, 9% of their mean size", "signs": "agree"}, "entropy_at_298_K_J_mol_K": -152.6, "parting": ["Co–O 1.90 Å, order 0.65; summed over that group's 2 donor atoms, 1.07", "B–H 1.20 Å, order 0.93"], "forming": ["Co–H 3.04 Å, order 0.00", "B–O 1.65 Å, order 0.51"], "charge_on_the_first_reactants_atoms_e": 0.39}, {"what": "an intermediate with both the old and the new bonds", "enthalpy_over_the_free_reactants_at_298_K_kJ_mol": {"ωB97M-V": -46.7, "PW6B95-D3(BJ)": -58.0, "PBE0-D3(BJ)": -62.5, "r²SCAN-D4": -57.3, "range": "15.8 kJ/mol, 28% of their mean size", "signs": "agree"}, "entropy_at_298_K_J_mol_K": -143.9, "parting": ["Co–O 1.91 Å, order 0.55", "B–H 1.31 Å, order 0.47"], "forming": ["Co–H 1.55 Å, order 0.50", "B–O 1.48 Å, order 0.87"], "other_bonds_between_the_two": ["Co–B 2.59 Å, order 0.24"], "charge_on_the_first_reactants_atoms_e": 0.19}]}], "rates": {"°C": [100, 200, 300, 400], "log10_rate_constant_cm3_per_molecule_and_s": {"ωB97M-V": [-16.3, -15.6, -15.2, -14.9], "PW6B95-D3(BJ)": [-14.4, -14.2, -14.0, -13.9], "PBE0-D3(BJ)": [-14.8, -14.5, -14.3, -14.1], "r²SCAN-D4": [-15.5, -15.1, -14.8, -14.5], "range": [1.9, 1.4, 1.2, 1.0]}, "ωB97M-V_log10_chance_per_collision": [-7.0, -6.5, -6.1, -5.8], "ωB97M-V_limited_at_300_°C_by": "a saddle", "ωB97M-V_tunnelling_factor_at_the_highest_saddle": [1.0, 1.0, 1.0, 1.0]}, "run_times": ["search over shapes, conformers and spins, with the learned potential OrbMol-v2, 2 runs (30 to 43 atoms): 213 to 404 s each on 16 vCPUs (AMD EPYC).", "ωB97X-D3(BJ) relaxations and vibrations, and single points in four functionals, in PySCF (43 atoms): 32,077 s on 32 vCPUs (Intel Xeon).", "search over shapes, conformers and spins, with the learned potential OrbMol-v2, 2 runs (4 to 17 atoms): 12 to 53 s each on 4 vCPUs (AMD EPYC, Intel Xeon).", "ωB97X-D3(BJ) relaxations and vibrations, and single points in four functionals, in PySCF (4 atoms): 14 s on 4 vCPUs (AMD EPYC).", "ωB97X-D3(BJ) relaxations and vibrations, and single points in four functionals, in PySCF (30 atoms): 15,438 s on 16 vCPUs (AMD EPYC).", "ωB97X-D3(BJ) relaxations and vibrations, and single points in four functionals, in PySCF (17 atoms): 438 s on 8 vCPUs (AMD EPYC).", "search for a reaction's path, with the learned potential OrbMol-v2 (47 atoms): 5,875 s on 16 vCPUs (AMD EPYC).", "ωB97X-D3(BJ) saddle search and vibrations, and single points in four functionals, in PySCF, 2 runs (47 atoms): 16,326 to 25,927 s each on 32 vCPUs (AMD EPYC).", "ωB97X-D3(BJ) relaxation of a complex, its vibrations, and single points in four functionals, in PySCF, 3 runs (47 atoms): 22,097 to 32,693 s each on 32 vCPUs (AMD EPYC, Intel Xeon).", "search for a reaction's path, with the learned potential OrbMol-v2 (47 atoms): 3,401 s on 32 vCPUs (AMD EPYC)."]}